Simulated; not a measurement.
{"formula": "BaPt4Si12", "space_group": "Im-3", "property": "electric field gradients and quadrupole couplings", "method": {"name": "r²SCAN", "program": "dft", "known_error": "These runs use's own PAW data, which differ from the ground state's."}, "notes": ["The gradients are for atoms at rest. Vzz is the tensor's principal value of largest size.", "Spin–orbit coupling is left out, which can move the gradients at and beside Pt. In our tests it moved some heavy elements' by next to nothing, and Bi's in Bi₂Se₃ by over half.", "We haven't compared a gradient at Pt with measurement, so the known error doesn't cover it."], "caution": "Some of these results are doubtful; see the notes after them.", "values": {"sites": {"Ba": {"Vzz_1e21_V_per_m2": 0.0}, "Pt": {"Vzz_1e21_V_per_m2": 5.99, "asymmetry": 0.0, "Vzz_axis": "along ⟨111⟩"}, "Si": {"Vzz_1e21_V_per_m2": -2.33, "asymmetry": 0.99}}}, "structure": {"cell": {"a": 8.432}, "sites": [["Ba", "2a", 0, 0, 0], ["Pt", "8c", 0.25, 0.25, 0.25], ["Si", "24g", 0, 0.149, 0.3597]], "relaxed_in": "r²SCAN", "starting_structure": "a guess, made by putting other elements into another crystal's structure, and relaxing or resizing it with learned potentials"}, "ground_state": {"method": "r²SCAN", "program": "dft", "energy_above_hull_meV_per_atom": 81, "magnetic_order": "none"}, "notes_on_the_results": {"notes": ["At Pt, a coarser mesh of k-points changes the gradient by 5%.", "Among the atoms of Pt, Vzz lies along 4 different directions.", "By Löwdin's projections in the DFT code, Pt's d orbitals hold 8.92 electrons, and dxy + dx²−y² − (dxz + dyz)/2 − dz² is −0.08, with z along the axis of Vzz. These counts move charge from anions to cations, so they compare only between sites with like neighbours, and to about 0.03 electron. A positive imbalance makes Vzz more positive, but uneven p orbitals, which aren't counted, often outweigh it.", "The gradient at Pt is what is left of large parts that cancel.", "At Si, a coarser mesh of k-points may change the gradient by up to a quarter, or by 0.04 × 10²¹ V/m² where it is small.", "Where the asymmetry is near 1, Vzz's sign and axis say little."]}, "run_times": {"this_property": ["r²SCAN single point with electric field gradients (17 atoms, 9×9×9 k-mesh): 1.8 min on 4 vCPUs (Intel Xeon).", "r²SCAN single point with electric field gradients on a coarser k-mesh as a check (17 atoms, 7×7×7 k-mesh): 11 s on 4 vCPUs (Intel Xeon).", "r²SCAN single point (17 atoms, 7×7×7 k-mesh): 18 s on 4 vCPUs (AMD EPYC).", "Together these used 9.1 vCPU-minutes."]}}